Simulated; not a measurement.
{"series": "added HBr (3/4 for each (1×1) cell), on bare (001) faces of the class: oxide", "what_changes": "the material, and with it the slab's cell and thickness", "about": "These values are gathered from the members' own records, and the series may have further members that aren't given here. A pair of members is compared in the methods that have both. The methods disagree on it if two put it in opposite orders, each by more than any stated margin, and it's otherwise too close to tell if one is within that margin. Signs are counted likewise. A percentage is null where the mean size is within the margin. Agreement between methods doesn't show that they're right.", "quantities": [{"quantity": "the mean energy of HBr(g) → HBr(surface, split or whole), in eV", "methods_and_checks": ["r²SCAN+rVV10, on the lowest structures that a search on learned potentials and DFT's relaxations found. A mean or a change counts from the starting surface. RPBE, rev-vdW-DF2 and HSE06 are single points on the r²SCAN+rVV10 structures and lattice, and of those only rev-vdW-DF2 has dispersion. The cell keeps the untreated lattice, so a modified layer can be strained. Energies have no zero-point, thermal or spin–orbit terms, and none is a barrier. These values haven't been checked against measurements. The starting surface is a rearranged form, which a search with nothing added found below the surface as it was first made."], "members": [{"member": "a rearranged form of bare monoclinic HfO₂(001), at 2.8 per nm²", "note": "Back bonds broken in the cell: 1. Added atoms that lie beneath a neighbour, other than H on N, O or a halogen: 0. Still whole: 0 of the 3 HBr. New bonds among the surface's own atoms: 1 Hf–O.", "r²SCAN+rVV10": -2.21, "RPBE": -1.2, "rev-vdW-DF2": -1.92, "HSE06": -1.81}, {"member": "a rearranged form of bare monoclinic ZrO₂(001), at 2.8 per nm²", "note": "Back bonds broken in the cell: 1. Added atoms that lie beneath a neighbour, other than H on N, O or a halogen: 0. Still whole: 0 of the 3 HBr. New bonds among the surface's own atoms: 1 Zr–O.", "r²SCAN+rVV10": -2.19, "RPBE": -1.15, "rev-vdW-DF2": -1.89, "HSE06": -1.75}], "agreement": {"margin": 0.03, "all methods": {"on_each_member's_sign": {"agree": 2, "disagree": 0}, "on_each_pair's_order": {"agree": 0, "disagree": 0, "too_close_to_tell": 1}}, "RPBE against r²SCAN+rVV10": {"on_each_member's_sign": {"agree": 2, "disagree": 0}, "on_each_pair's_order": {"agree": 0, "disagree": 0, "too_close_to_tell": 1}, "mean_difference": 1.02, "mean_absolute_difference_as_percent_of_the_mean_size": 46.6, "mean_absolute_difference_in_changes_between_members_as_percent_of_their_mean_size": null}, "rev-vdW-DF2 against r²SCAN+rVV10": {"on_each_member's_sign": {"agree": 2, "disagree": 0}, "on_each_pair's_order": {"agree": 0, "disagree": 0, "too_close_to_tell": 1}, "mean_difference": 0.295, "mean_absolute_difference_as_percent_of_the_mean_size": 13.4, "mean_absolute_difference_in_changes_between_members_as_percent_of_their_mean_size": null}, "HSE06 against r²SCAN+rVV10": {"on_each_member's_sign": {"agree": 2, "disagree": 0}, "on_each_pair's_order": {"agree": 0, "disagree": 0, "too_close_to_tell": 1}, "mean_difference": 0.42, "mean_absolute_difference_as_percent_of_the_mean_size": 19.1, "mean_absolute_difference_in_changes_between_members_as_percent_of_their_mean_size": null}}}, {"quantity": "the rise of the vacuum level over the slab's inside, in eV", "methods_and_checks": ["r²SCAN+rVV10, on the lowest structures that a search on learned potentials and DFT's relaxations found. A mean or a change counts from the starting surface. RPBE, rev-vdW-DF2 and HSE06 are single points on the r²SCAN+rVV10 structures and lattice, and of those only rev-vdW-DF2 has dispersion. The cell keeps the untreated lattice, so a modified layer can be strained. Energies have no zero-point, thermal or spin–orbit terms, and none is a barrier. These values haven't been checked against measurements. The starting surface is a rearranged form, which a search with nothing added found below the surface as it was first made. A rebuilt layer's shift of levels depends on the structure that its search ended in, which all the methods share. In 76 such layers a second search moved it by a mean 22% (0.24 eV) in r²SCAN+rVV10, and by up to 2 eV, with a change of sign. It moved 78 plain overlayers' shifts by a mean 4%, and seven of those by 0.05 to 0.5 eV."], "members": [{"member": "a rearranged form of bare monoclinic HfO₂(001), at 2.8 per nm²", "r²SCAN+rVV10": -0.01, "RPBE": 0.02, "rev-vdW-DF2": -0.05, "HSE06": -0.01}, {"member": "a rearranged form of bare monoclinic ZrO₂(001), at 2.8 per nm²", "r²SCAN+rVV10": 0.12, "RPBE": 0.14, "rev-vdW-DF2": 0.06, "HSE06": 0.1}], "agreement": {"margin": 0.03, "all methods": {"on_each_member's_sign": {"agree": 1, "disagree": 0, "too_close_to_tell": 1}, "on_each_pair's_order": {"agree": 1, "disagree": 0}}, "RPBE against r²SCAN+rVV10": {"on_each_member's_sign": {"agree": 1, "disagree": 0, "too_close_to_tell": 1}, "on_each_pair's_order": {"agree": 1, "disagree": 0}, "mean_difference": 0.025, "mean_absolute_difference_as_percent_of_the_mean_size": 38.5, "mean_absolute_difference_in_changes_between_members_as_percent_of_their_mean_size": 7.7}, "rev-vdW-DF2 against r²SCAN+rVV10": {"on_each_member's_sign": {"agree": 1, "disagree": 0, "too_close_to_tell": 1}, "on_each_pair's_order": {"agree": 1, "disagree": 0}, "mean_difference": -0.05, "mean_absolute_difference_as_percent_of_the_mean_size": 76.9, "mean_absolute_difference_in_changes_between_members_as_percent_of_their_mean_size": 15.4}, "HSE06 against r²SCAN+rVV10": {"on_each_member's_sign": {"agree": 1, "disagree": 0, "too_close_to_tell": 1}, "on_each_pair's_order": {"agree": 1, "disagree": 0}, "mean_difference": -0.01, "mean_absolute_difference_as_percent_of_the_mean_size": 15.4, "mean_absolute_difference_in_changes_between_members_as_percent_of_their_mean_size": 15.4}}}]}